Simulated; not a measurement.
{"subject": "Diffusion of Cu along the coincidence interface of Rh(111) with β-Si3N4(0001)", "series": ["Solutes and the host's own atoms diffusing along the coincidence interface of Rh(111) with β-Si3N4(0001), in which the moving element changes", "Diffusion of Cu along interfaces of Rh (fcc), in which the liner or cap changes"], "method": "Plane-wave PAW r²SCAN, at a cutoff of 510 eV, with no spin–orbit coupling, zero-point energy, tunnelling or entropy. The periodic cell has 293 sites and one defect, 13.4 Å from its images. Its size is fixed, as are the atoms at its second interface, 10.7 Å away through the Rh and 12.0 Å on the other side. The perfect crystal's cell has 108 sites, and meshes that are about as dense. A learned potential proposed the defect's forms and the hops between them, some of several atoms at once, from 4.4 Å into the Rh, where heights are negative, to 1.0 Å beyond the interface. The guest wasn't tried on the sites of the Si3N4 or inside that, where it may lie lower. An optimiser of ours then relaxed on r²SCAN's forces the forms that might be lowest, and the forms and saddles of the lowest routes, aiming at 0.03 eV/Å, on 2 k-points and with a Gaussian smearing of 0.25 eV. Those runs had no spin. It passed by those of the host's hops that the potential, corrected by the case's DFT results, put about 0.3 eV or more under their route's top. Hops in which atoms pass from site to site in a ring round the cell were left out. Each relaxed hop was traced from end to end, in steps that move no atom by more than about 1 Å, so a short one may have no points but its ends and its top. No frequencies were calculated. Each energy is a single point on 19 k-points, with a search for lower electronic states, extrapolated from a smearing of 0.15 eV. There the program solves a few k-points and interpolates to the rest, and the search's trials take a coarser mesh. The other methods are such single points on r²SCAN's deciding structures, on 19 k-points, scaled to their own volume of Rh: PBEsol (480 eV, lengths × 0.9943) and RPBE (480 eV, lengths × 1.0142). Lengths, charges and moments are r²SCAN's. A route is a chain of hops that carries Cu on without end, at least partly along the named direction, and its migration barrier is its highest point over that defect's lowest form. A guest and its vacancy or extra atom travel together, within about half the cell's width, so routes on which they part are left out. Each activation energy counts from the lowest state in its own cell, so where the interface binds the mover it can have a higher one than the crystal and still carry more. An activation energy adds the cost of forming that defect from the lowest state of Cu in the same cell, with the host's atoms taken from or given to the perfect crystal.", "known_errors": "In random cases without a gap, a second search, twice as hard and on another potential, changed the easiest direction's value by 0.03 eV on average (2% of the mean value), and by over 0.1 eV in 4 of 32, and the other direction's by 0.02 eV on average (1% of the mean value), and by over 0.1 eV in 3 of 32. In tests, mostly of metals' grain boundaries, a new search in a cell of about twice the area changed the easiest direction's value by 0.15 eV on average (8% of the mean value), and by over 0.1 eV in 7 of 12, and the other direction's by 0.13 eV on average (6% of the mean value), and by over 0.1 eV in 3 of 11. One ordered boundary or interface at 0 K isn't a real one, which is more disordered and has many routes.", "lab_check": "This sort missed its lab check, of activation energies along wires' interfaces. Differences between liners or caps were off by 0.39 eV, or 128% of their measured size. Real liners and caps are often amorphous, and ours are crystals.", "clean_interface": {"method": "r²SCAN", "surface_cells_of_wire_and_partner": [25, 3], "angle_between_their_shortest_lattice_vectors_deg": 30.0, "wire_strain_percent": 0, "partner_principal_strains_percent": [2.0, 2.0], "wire_thickness_A": 10.7, "partner_thickness_A": 12.0, "wire_atoms_in_a_full_layer": 25, "wire_atoms_added_at_the_interface": 0, "wires_outer_layers": [{"atoms": 25, "spacing_from_the_partners_first_layer_A": 1.95}], "pairs_across_the_interface": {"Rh-N": {"shortest_A": 2.08, "within_2.56_A": {"pairs_per_nm2": 11.5, "mean_A": 2.2}}, "Rh-Si": {"shortest_A": 2.26, "within_3.04_A": {"pairs_per_nm2": 19.2, "mean_A": 2.67}}}, "work_of_separation_J_m2": 2.5, "work_of_parting_one_layer_within_the_wire_J_m2": 3.88, "found_by": "learned potentials' searches over translations and the number of the wire's atoms, with the lowest forms relaxed in r²SCAN. The orientation and termination were chosen, and the interface was kept sharp."}, "in_the_perfect_crystal": [{"defect": "Cu on a site", "searched": {"PET-MAD": {"starts": 5, "forms": 1}, "r²SCAN": {"forms": 1}}, "forms": [{"form": "A", "Cu": {"neighbours_A": {"Rh": [2.68, 2.68, 2.68, 2.68, 2.68, 2.68, 2.68, 2.68, 2.68, 2.68, 2.68, 2.68]}, "next_atom_beyond_those_A": 3.79, "Voronoi_volume_A3": 13.6, "from_the_nearest_Rh_site_A": 0.0, "Bader_charge_e": 0.24}, "over_the_lowest_form_eV": {"r²SCAN": 0.0}}], "lowest_form_over_the_lowest_state_of_Cu_here_eV": {"r²SCAN": 0.0, "PBEsol": 0.0, "RPBE": 0.0}}, {"defect": "Cu in place of Rh, with one Rh vacancy", "searched": {"PET-MAD": {"starts": 20, "forms": 4, "paths": 6}, "r²SCAN": {"forms": 4, "paths": 2}}, "forms": [{"form": "A", "Cu": {"neighbours_A": {"Rh": [2.67, 2.67, 2.68, 2.68, 2.68, 2.68, 2.68, 2.68, 2.69, 2.69, 2.7, 2.7]}, "next_atom_beyond_those_A": 3.79, "Voronoi_volume_A3": 13.6, "from_the_nearest_Rh_site_A": 0.01, "Bader_charge_e": 0.24}, "emptiest_Rh_site_before_it_was_emptied": {"neighbours_A": {"Rh": [2.69, 2.69, 2.69, 2.69, 2.69, 2.69, 2.69, 2.69, 2.69, 2.69, 2.69, 2.69]}, "next_atom_beyond_those_A": 3.8, "Voronoi_volume_A3": 13.7}, "nearest_atom_to_that_site_now_A": 2.64, "Cu_to_that_A": 4.65, "over_the_lowest_form_eV": {"r²SCAN": 0.0}}, {"form": "B", "Cu": {"neighbours_A": {"Rh": [2.67, 2.67, 2.67, 2.68, 2.68, 2.68, 2.68, 2.68, 2.68, 2.68, 2.7, 2.72]}, "next_atom_beyond_those_A": 3.79, "Voronoi_volume_A3": 13.7, "from_the_nearest_Rh_site_A": 0.01, "Bader_charge_e": 0.25}, "emptiest_Rh_site_before_it_was_emptied": {"neighbours_A": {"Rh": [2.69, 2.69, 2.69, 2.69, 2.69, 2.69, 2.69, 2.69, 2.69, 2.69, 2.69, 2.69]}, "next_atom_beyond_those_A": 3.8, "Voronoi_volume_A3": 13.7}, "nearest_atom_to_that_site_now_A": 2.64, "Cu_to_that_A": 5.37, "over_the_lowest_form_eV": {"r²SCAN": 0.02}}, {"form": "C", "Cu": {"neighbours_A": {"Rh": [2.64, 2.64, 2.64, 2.64, 2.67, 2.67, 2.7, 2.7, 2.7, 2.7, 2.73]}, "next_atom_beyond_those_A": 3.72, "Voronoi_volume_A3": 14.6, "from_the_nearest_Rh_site_A": 0.05, "Bader_charge_e": 0.23}, "emptiest_Rh_site_before_it_was_emptied": {"neighbours_A": {"Rh": [2.69, 2.69, 2.69, 2.69, 2.69, 2.69, 2.69, 2.69, 2.69, 2.69, 2.69, 2.69]}, "next_atom_beyond_those_A": 3.8, "Voronoi_volume_A3": 13.7}, "nearest_atom_to_that_site_now_A": 2.64, "Cu_to_that_A": 2.64, "over_the_lowest_form_eV": {"r²SCAN": 0.03}}, {"form": "D", "Cu": {"neighbours_A": {"Rh": [2.67, 2.67, 2.67, 2.67, 2.68, 2.68, 2.68, 2.68, 2.69, 2.69, 2.69, 2.69]}, "next_atom_beyond_those_A": 3.78, "Voronoi_volume_A3": 13.6, "from_the_nearest_Rh_site_A": 0.01, "Bader_charge_e": 0.23}, "emptiest_Rh_site_before_it_was_emptied": {"neighbours_A": {"Rh": [2.69, 2.69, 2.69, 2.69, 2.69, 2.69, 2.69, 2.69, 2.69, 2.69, 2.69, 2.69]}, "next_atom_beyond_those_A": 3.8, "Voronoi_volume_A3": 13.7}, "nearest_atom_to_that_site_now_A": 2.64, "Cu_to_that_A": 3.79, "over_the_lowest_form_eV": {"r²SCAN": 0.09}}], "lowest_form_over_the_lowest_state_of_Cu_here_eV": {"r²SCAN": 1.79, "PBEsol": 2.03, "RPBE": 1.68}, "main_hops": [{"hop": 1, "between_forms": ["C", "C"], "atoms_that_move_A": [["Cu", 2.58]], "Cu_at_the_top": {"neighbours_A": {"Rh": [2.41, 2.41, 2.41, 2.42]}, "next_atom_beyond_those_A": 2.93, "Voronoi_volume_A3": 16.9, "Bader_charge_e": 0.28}, "top_over_its_two_ends_eV": {"r²SCAN": [0.89, 0.89]}, "top_over_the_lowest_form_eV": {"r²SCAN": 0.92}}, {"hop": 2, "between_forms": ["C", "C"], "atoms_that_move_A": [["Rh", 2.62]], "Rh_at_the_top": {"neighbours_A": {"Cu": [2.42], "Rh": [2.43, 2.47, 2.5, 2.83, 2.83, 2.99, 2.99]}, "next_atom_beyond_those_A": 3.45, "Voronoi_volume_A3": 17.1, "Bader_charge_e": 0.04}, "top_over_its_two_ends_eV": {"r²SCAN": [1.63, 1.63]}, "top_over_the_lowest_form_eV": {"r²SCAN": 1.65}}], "lowest_route_in_any_direction": {"hops_in_a_repeat": 4, "repeat_A": 2.69, "highest_hop": 2, "migration_barrier_eV": {"r²SCAN": 1.65, "PBEsol": 1.76, "RPBE": 1.54}}}, {"defect": "Cu as an interstitial, or on a site beside an interstitial Rh atom", "not_calculated": "The learned potential put this defect's forms, and any routes that it found, over 1 eV above another's."}], "at_the_interface": [{"defect": "Cu on a site", "searched": {"PET-MAD": {"starts": 34, "forms": 18}, "r²SCAN": {"forms": 5}}, "forms": [{"form": "A", "Cu": {"height_A": -1.05, "neighbours_A": {"Rh": [2.58, 2.61, 2.66, 2.67, 2.68, 2.68, 2.7, 2.7, 2.7], "Si": [2.99], "N": [3.03, 3.09]}, "next_atom_beyond_those_A": 3.54, "Voronoi_volume_A3": 15.2, "from_the_nearest_Rh_site_A": 0.02, "Bader_charge_e": 0.26}, "over_the_lowest_form_eV": {"r²SCAN": 0.0}}, {"form": "B", "Cu": {"height_A": -1.07, "neighbours_A": {"Rh": [2.52, 2.53, 2.53, 2.63, 2.63, 2.64, 2.74, 2.74, 2.75]}, "next_atom_beyond_those_A": 3.19, "Voronoi_volume_A3": 15.0, "from_the_nearest_Rh_site_A": 0.02, "Bader_charge_e": 0.25}, "over_the_lowest_form_eV": {"r²SCAN": 0.03}}], "lowest_form_over_the_lowest_state_of_Cu_here_eV": {"r²SCAN": 0.0, "PBEsol": 0.0, "RPBE": 0.0}}, {"defect": "Cu in place of Rh, with one Rh vacancy", "searched": {"PET-MAD": {"starts": 292, "forms": 269, "paths": 380}, "r²SCAN": {"forms": 39, "paths": 18, "further_tops_looked_at": 7}}, "forms": [{"form": "A", "Cu": {"height_A": -1.05, "neighbours_A": {"Rh": [2.54, 2.58, 2.63, 2.65, 2.69, 2.69, 2.71, 2.73, 2.81], "N": [3.03, 3.07], "Si": [3.1]}, "next_atom_beyond_those_A": 3.54, "Voronoi_volume_A3": 15.3, "from_the_nearest_Rh_site_A": 0.11, "Bader_charge_e": 0.26}, "emptiest_Rh_site_before_it_was_emptied": {"height_A": -1.06, "neighbours_A": {"N": [2.18], "Si": [2.34]}, "next_atom_beyond_those_A": 2.64, "Voronoi_volume_A3": 13.1}, "nearest_atom_to_that_site_now_A": 2.07, "Cu_to_that_A": 4.64, "over_the_lowest_form_eV": {"r²SCAN": 0.0}}, {"form": "B", "Cu": {"height_A": -1.18, "neighbours_A": {"Si": [2.24], "Rh": [2.51, 2.54, 2.57, 2.59, 2.64, 2.64, 2.66]}, "next_atom_beyond_those_A": 2.98, "Voronoi_volume_A3": 14.2, "from_the_nearest_Rh_site_A": 0.08, "Bader_charge_e": -0.1}, "emptiest_Rh_site_before_it_was_emptied": {"height_A": -0.9, "neighbours_A": {"N": [2.08]}, "next_atom_beyond_those_A": 2.64, "Voronoi_volume_A3": 14.3}, "nearest_atom_to_that_site_now_A": 2.21, "Cu_to_that_A": 2.65, "over_the_lowest_form_eV": {"r²SCAN": 1.55}}, {"form": "C", "Cu": {"height_A": -0.53, "neighbours_A": {"N": [1.93]}, "next_atom_beyond_those_A": 2.43, "Voronoi_volume_A3": 16.3, "from_the_nearest_Rh_site_A": 1.33, "Bader_charge_e": 0.32}, "emptiest_Rh_site_before_it_was_emptied": {"height_A": -1.17, "neighbours_A": {"Si": [2.26], "Rh": [2.57, 2.58, 2.63, 2.64, 2.65, 2.67, 2.67, 2.68, 2.88]}, "next_atom_beyond_those_A": 3.03, "Voronoi_volume_A3": 13.5}, "nearest_atom_to_that_site_now_A": 1.52, "Cu_to_that_A": 1.52, "over_the_lowest_form_eV": {"r²SCAN": 2.01}}], "lowest_form_over_the_lowest_state_of_Cu_here_eV": {"r²SCAN": 0.71, "PBEsol": 0.73, "RPBE": 0.69}, "main_hops": [{"hop": 1, "between_forms": ["C", "one that isn't listed"], "atoms_that_move_A": [["Cu", 1.33]], "Cu_at_the_top": {"height_A": -0.62, "neighbours_A": {"N": [1.91]}, "next_atom_beyond_those_A": 2.43, "Voronoi_volume_A3": 16.3, "Bader_charge_e": 0.39}, "top_over_the_lowest_form_eV": {"r²SCAN": 2.04}}, {"hop": 2, "between_forms": ["one that isn't listed", "one that isn't listed"], "atoms_that_move_A": [["Rh", 2.58]], "Rh_at_the_top": {"height_A": -0.89, "neighbours_A": {"N": [2.13], "Si": [2.36], "Cu": [2.5], "Rh": [2.5, 2.56]}, "next_atom_beyond_those_A": 2.99, "Voronoi_volume_A3": 17.3, "Bader_charge_e": -0.07}, "top_over_the_lowest_form_eV": {"r²SCAN": 2.05}}, {"hop": 3, "between_forms": ["B", "one that isn't listed"], "atoms_that_move_A": [["Rh", 2.27]], "Rh_at_the_top": {"height_A": -0.92, "neighbours_A": {"N": [1.98], "Cu": [2.37], "Rh": [2.52]}, "next_atom_beyond_those_A": 2.72, "Voronoi_volume_A3": 17.4, "Bader_charge_e": 0.24}, "top_over_the_lowest_form_eV": {"r²SCAN": 2.06}}, {"hop": 4, "between_forms": ["B", "C"], "atoms_that_move_A": [["Cu", 1.5]], "Cu_at_the_top": {"height_A": -0.71, "neighbours_A": {"N": [2.21], "Si": [2.29], "Rh": [2.44, 2.47, 2.62]}, "next_atom_beyond_those_A": 2.99, "Voronoi_volume_A3": 15.9, "Bader_charge_e": 0.16}, "top_over_its_two_ends_eV": {"r²SCAN": [0.54, 0.08]}, "top_over_the_lowest_form_eV": {"r²SCAN": 2.09}}], "lowest_route_along_[-101]": {"hops_in_a_repeat": 48, "repeat_A": {"[-101]": 6.72, "[1-21]": 11.63}, "highest_hop": 4, "migration_barrier_eV": {"r²SCAN": 2.09, "PBEsol": 2.24, "RPBE": 1.91}}, "lowest_route_along_[1-21]": {"hops_in_a_repeat": 48, "repeat_A": {"[-101]": 6.72, "[1-21]": 11.63}, "highest_hop": 4, "migration_barrier_eV": {"r²SCAN": 2.09, "PBEsol": 2.24, "RPBE": 1.91}}}, {"defect": "Cu as an interstitial, or on a site beside an interstitial Rh atom", "searched": {"PET-MAD": {"starts": 271, "forms": 78, "paths": 417}, "r²SCAN": {"forms": 7, "paths": 8, "further_tops_looked_at": 3}}, "forms": [{"form": "A", "Cu": {"height_A": -1.09, "neighbours_A": {"Rh": [2.54, 2.54, 2.56, 2.62, 2.63, 2.64, 2.71, 2.72, 2.77]}, "next_atom_beyond_those_A": 3.08, "Voronoi_volume_A3": 14.9, "from_the_nearest_Rh_site_A": 0.03, "Bader_charge_e": 0.25}, "Rh_atom_farthest_off_a_site": {"height_A": 0.97, "neighbours_A": {"N": [2.02, 2.18, 2.2]}, "next_atom_beyond_those_A": 2.44, "Voronoi_volume_A3": 14.1, "from_the_nearest_Rh_site_A": 2.42}, "Cu_to_that_A": 4.84, "host_atoms_well_off_their_sites": 2, "over_the_lowest_form_eV": {"r²SCAN": 0.0}}, {"form": "B", "Cu": {"height_A": 1.02, "neighbours_A": {"N": [1.91, 1.98, 2.14], "Si": [2.21]}, "next_atom_beyond_those_A": 2.5, "Voronoi_volume_A3": 11.3, "from_the_nearest_Rh_site_A": 2.51, "Bader_charge_e": 0.42}, "host_atoms_well_off_their_sites": 1, "over_the_lowest_form_eV": {"r²SCAN": 1.08}}, {"form": "C", "Cu": {"height_A": 1.12, "neighbours_A": {"N": [1.86, 1.89]}, "next_atom_beyond_those_A": 2.19, "Voronoi_volume_A3": 11.1, "from_the_nearest_Rh_site_A": 2.4, "Bader_charge_e": 0.6}, "host_atoms_well_off_their_sites": 2, "over_the_lowest_form_eV": {"r²SCAN": 1.78}}], "lowest_form_over_the_lowest_state_of_Cu_here_eV": {"r²SCAN": 0.54, "PBEsol": 0.48, "RPBE": 0.57}, "main_hops": [{"hop": 1, "between_forms": ["one that isn't listed", "C"], "atoms_that_move_A": [["Cu", 3.04], ["N", 1.13], ["N", 0.91]], "Cu_at_the_top": {"height_A": 1.02, "neighbours_A": {"N": [1.85, 2.03, 2.19], "Si": [2.17]}, "next_atom_beyond_those_A": 2.42, "Voronoi_volume_A3": 11.3, "Bader_charge_e": 0.46}, "top_over_the_lowest_form_eV": {"r²SCAN": 2.01}}, {"hop": 2, "between_forms": ["B", "C"], "atoms_that_move_A": [["Cu", 2.42]], "Cu_at_the_top": {"height_A": 1.56, "neighbours_A": {"N": [1.86, 2.13, 2.2, 2.3], "Si": [2.26]}, "next_atom_beyond_those_A": 2.53, "Voronoi_volume_A3": 10.8, "Bader_charge_e": 0.63}, "top_over_its_two_ends_eV": {"r²SCAN": [0.95, 0.26]}, "top_over_the_lowest_form_eV": {"r²SCAN": 2.03}}], "lowest_route_along_[-101]": {"hops_in_a_repeat": 9, "repeat_A": {"[-101]": 6.72, "[1-21]": 11.64}, "highest_hop": 2, "migration_barrier_eV": {"r²SCAN": 2.03, "PBEsol": 2.2, "RPBE": 1.87}}, "lowest_route_along_[1-21]": {"hops_in_a_repeat": 9, "repeat_A": {"[-101]": 6.72, "[1-21]": 11.64}, "highest_hop": 2, "migration_barrier_eV": {"r²SCAN": 2.03, "PBEsol": 2.2, "RPBE": 1.87}}}], "result": {"in the perfect crystal": {"carried_in_r²SCAN_by": "Cu in place of Rh, with one Rh vacancy", "activation_energy_eV": {"r²SCAN": 3.44, "PBEsol": 3.78, "RPBE": 3.21}}, "along [-101]": {"carried_in_r²SCAN_by": "Cu as an interstitial, or on a site beside an interstitial Rh atom", "activation_energy_eV": {"r²SCAN": 2.58, "PBEsol": 2.67, "RPBE": 2.44}}, "along [1-21]": {"carried_in_r²SCAN_by": "Cu as an interstitial, or on a site beside an interstitial Rh atom", "activation_energy_eV": {"r²SCAN": 2.58, "PBEsol": 2.67, "RPBE": 2.44}}, "segregation_energy_eV_negative_if_bound": {"r²SCAN": -0.51, "PBEsol": -0.58, "RPBE": -0.51}, "easiest_top_over_the_lowest_state_in_the_perfect_crystal_eV": {"r²SCAN": 2.06, "PBEsol": 2.1, "RPBE": 1.93}, "easiest_direction_less_the_perfect_crystal_eV": {"r²SCAN": -0.86, "PBEsol": -1.11, "RPBE": -0.77}, "agreement": "The methods agree on the sign. In r²SCAN, PBEsol and RPBE the activation energy is lower along the interface. They span 0.34 eV, or 31% of the largest.", "with_the_segregation_energy_counted": {"about": "That difference plus the segregation energy is the change in the activation energy of the flux of Cu, while it's dilute and in equilibrium with the perfect crystal. A strongly bound one soon fills its sites, and then gains less.", "easiest_direction_less_the_perfect_crystal_eV": {"r²SCAN": -1.38, "PBEsol": -1.69, "RPBE": -1.28}, "agreement": "The methods agree on the sign. In r²SCAN, PBEsol and RPBE that flux has a lower activation energy along the interface. They span 0.41 eV, or 24% of the largest."}, "log10_rates": {"about": "The common logarithm of (kT/h) exp(−E/kT), per second, with that activation energy as E. The prefactor is assumed, and entropies and correlation are left out, so it may be off by a few powers of ten.", "at_100_C": {"easiest direction": {"r²SCAN": -22.0, "PBEsol": -23.2, "RPBE": -20.1, "spread": 3.1}, "perfect crystal": {"r²SCAN": -33.6, "PBEsol": -38.2, "RPBE": -30.5, "spread": 7.7}}, "at_400_C": {"easiest direction": {"r²SCAN": -6.2, "PBEsol": -6.8, "RPBE": -5.1, "spread": 1.7}, "perfect crystal": {"r²SCAN": -12.6, "PBEsol": -15.2, "RPBE": -10.9, "spread": 4.3}}}}, "structures": {"of": "Cu as an interstitial, or on a site beside an interstitial Rh atom, at the interface, relaxed in r²SCAN", "cell_A": [[13.4368, 0.0, 0.0], [-6.7184, 11.6366, 0.0], [0.0, 0.0, 22.7301]], "interface_at_z_A": 11.37, "symbols": "Si Si Si N N N N Si Si Si N N N N Si Si Si N N N N Si Si Si N N N N Si Si Si N N N N Si Si Si N N N N Rh Rh Rh Rh Rh Rh Rh Rh Rh Rh Rh Rh Rh Rh Rh Rh Rh Rh Rh Rh Rh Rh Rh Rh Rh Si Si Si N N N N Si Si Si N N N N Si Si Si N N N N Si Si Si N N N N Si Si Si N N N N Si Si Si N N N N Si Si Si N N N N Si Si Si N N N N Si Si Si N N N N Si Si Si N N N N Si Si Si N N N N Si Si Si N N N N Si Si Si N N N N Si Si Si N N N N Si Si Si N N N N Si Si Si N N N N Si Si Si N N N N Si Si Si N N N N Rh Rh Rh Rh Rh Rh Rh Rh Rh Rh Rh Rh Rh Rh Rh Rh Rh Rh Rh Rh Rh Rh Rh Rh Rh Rh Rh Rh Rh Rh Rh Rh Rh Rh Rh Rh Rh Rh Rh Rh Rh Rh Rh Rh Rh Rh Rh Rh Rh Rh Rh Rh Rh Rh Rh Rh Rh Rh Rh Rh Rh Rh Rh Rh Rh Rh Rh Rh Rh Rh Rh Rh Rh Rh Rh Rh Rh Rh Rh Rh Rh Rh Rh Rh Rh Rh Rh Rh Rh Rh Rh Rh Rh Rh Rh Rh Rh Rh Rh Rh Cu", "lowest_form_A": [[5.54, 6.32, 21.01], [5.15, 9.35, 21.0], [2.75, 7.55, 20.96], [4.5, 7.74, 21.07], [11.21, 1.06, 20.9], [6.91, 1.42, 20.9], [2.03, 9.16, 20.9], [-1.2, 10.26, 21.0], [5.16, 1.6, 20.96], [-4.02, 11.43, 21.01], [-2.27, 11.63, 21.07], [4.49, 4.95, 20.89], [0.19, 5.29, 20.89], [2.04, 1.4, 20.89], [-1.2, 2.49, 20.96], [-1.53, 5.52, 21.01], [9.48, 3.67, 21.0], [-2.23, 3.91, 21.07], [-2.25, 8.87, 20.9], [6.88, 9.14, 20.9], [8.8, 5.27, 20.9], [7.87, 1.4, 22.33], [1.57, 10.0, 22.33], [10.71, 0.25, 22.33], [8.96, 0.0, 22.29], [2.17, 6.68, 22.28], [6.59, 6.1, 22.42], [4.6, 10.22, 22.42], [1.18, 5.32, 22.3], [1.52, 2.25, 22.3], [4.01, 4.08, 22.3], [2.24, 3.88, 22.2], [-4.73, 10.64, 22.42], [-0.17, 10.3, 22.42], [4.7, 2.54, 22.28], [7.78, 9.15, 22.37], [8.34, 6.04, 22.37], [-2.68, 8.09, 22.37], [-4.48, 7.76, 22.28], [9.01, 2.75, 22.42], [-0.16, 2.42, 22.28], [-1.86, 6.54, 22.42], [-5.71, 11.63, 1.37], [-0.47, 2.35, 1.54], [-1.8, 4.59, 1.66], [-3.11, 6.84, 1.65], [-4.36, 9.4, 1.65], [3.65, 0.03, 1.66], [2.27, 2.32, 1.72], [0.87, 4.64, 1.72], [-0.51, 6.89, 1.37], [-1.77, 9.26, 1.48], [-0.43, 11.61, 1.4], [4.92, 2.31, 1.54], [3.58, 4.69, 1.72], [2.26, 6.99, 1.54], [0.9, 9.22, 1.62], [8.96, 0.0, 1.68], [7.53, 2.38, 1.62], [6.22, 4.76, 1.37], [4.87, 7.02, 1.66], [3.6, 9.34, 1.4], [11.73, 0.05, 1.62], [10.27, 2.33, 1.4], [8.9, 4.66, 1.48], [7.47, 7.04, 1.65], [6.3, 9.36, 1.48], [5.58, 6.32, 12.3], [5.31, 9.5, 12.32], [2.86, 7.5, 12.36], [4.63, 7.83, 12.38], [11.22, 1.22, 12.4], [6.76, 1.38, 12.39], [2.2, 9.06, 12.39], [-0.97, 9.89, 12.26], [5.05, 1.47, 12.37], [-3.51, 10.39, 12.31], [-2.07, 11.37, 12.36], [4.48, 4.98, 12.27], [0.16, 5.27, 12.26], [1.92, 1.47, 12.16], [-1.21, 2.6, 12.35], [-1.57, 5.57, 12.3], [9.32, 3.65, 12.32], [11.07, 3.97, 12.38], [-2.5, 8.93, 12.47], [7.02, 9.24, 12.43], [8.59, 5.22, 12.27], [7.87, 1.37, 13.67], [1.62, 9.98, 13.69], [10.7, 0.24, 13.68], [8.96, -0.02, 13.62], [2.26, 6.65, 13.76], [6.49, 6.31, 13.78], [4.75, 10.3, 13.76], [1.2, 5.27, 13.67], [1.54, 2.3, 13.66], [3.96, 4.06, 13.66], [2.24, 3.88, 13.61], [-4.45, 10.43, 13.83], [-0.14, 10.01, 13.77], [4.6, 2.42, 13.77], [7.9, 9.0, 13.86], [8.19, 6.06, 13.72], [-2.8, 7.88, 13.81], [-4.51, 7.63, 13.76], [8.88, 2.8, 13.76], [-0.19, 2.52, 13.77], [-2.0, 6.37, 13.78], [5.5, 6.32, 15.2], [5.16, 9.36, 15.19], [2.73, 7.55, 15.19], [4.47, 7.74, 15.16], [11.19, 1.04, 15.17], [6.93, 1.4, 15.17], [2.06, 9.16, 15.18], [-1.18, 10.16, 15.17], [5.19, 1.59, 15.18], [-3.96, 11.43, 15.2], [4.5, -0.04, 15.13], [4.49, 4.88, 15.14], [0.23, 5.3, 15.15], [1.99, 1.38, 15.11], [-1.21, 2.45, 15.18], [-1.52, 5.47, 15.19], [9.44, 3.65, 15.18], [11.19, 3.87, 15.15], [-2.26, 8.76, 15.21], [6.91, 9.14, 15.25], [8.7, 5.24, 15.18], [7.92, 1.4, 16.6], [1.54, 10.01, 16.6], [10.7, 0.19, 16.6], [8.96, -0.01, 16.6], [2.23, 6.71, 16.62], [6.49, 6.3, 16.63], [4.71, 10.22, 16.64], [1.2, 5.28, 16.59], [1.53, 2.24, 16.58], [3.99, 4.04, 16.59], [2.24, 3.85, 16.57], [-4.49, 10.6, 16.64], [-0.22, 10.17, 16.62], [4.71, 2.44, 16.62], [7.92, 9.16, 16.66], [8.24, 6.12, 16.61], [-2.74, 7.93, 16.65], [-4.49, 7.74, 16.64], [8.95, 2.82, 16.63], [-0.22, 2.43, 16.61], [-2.01, 6.33, 16.64], [5.52, 6.33, 18.08], [5.18, 9.36, 18.08], [2.73, 7.56, 18.06], [4.48, 7.75, 18.09], [11.21, 1.02, 18.05], [6.94, 1.43, 18.05], [2.0, 9.16, 18.05], [-1.2, 10.21, 18.08], [5.19, 1.6, 18.06], [-3.99, 11.44, 18.09], [4.48, -0.01, 18.08], [4.5, 4.89, 18.03], [0.22, 5.31, 18.04], [2.0, 1.4, 18.03], [-1.2, 2.45, 18.06], [-1.53, 5.48, 18.09], [9.45, 3.67, 18.08], [-2.24, 3.87, 18.09], [-2.22, 8.78, 18.07], [6.93, 9.19, 18.08], [8.72, 5.27, 18.06], [7.92, 1.42, 19.48], [1.52, 10.03, 19.48], [10.7, 0.18, 19.48], [8.96, -0.0, 19.51], [2.24, 6.72, 19.5], [6.51, 6.31, 19.53], [4.69, 10.21, 19.53], [1.2, 5.3, 19.48], [1.52, 2.26, 19.47], [3.99, 4.06, 19.48], [2.24, 3.87, 19.49], [-4.5, 10.6, 19.54], [-0.22, 10.22, 19.52], [4.71, 2.45, 19.49], [7.91, 9.17, 19.51], [8.26, 6.14, 19.49], [-2.73, 7.95, 19.51], [-4.48, 7.75, 19.52], [8.96, 2.84, 19.53], [-0.22, 2.45, 19.49], [-2.01, 6.35, 19.53], [-4.47, 10.89, 3.8], [0.88, 1.54, 3.76], [-0.47, 3.84, 3.82], [-1.78, 6.2, 3.8], [-3.1, 8.53, 3.75], [-1.77, 10.88, 3.79], [3.63, 1.56, 3.82], [2.24, 3.88, 3.88], [0.88, 6.24, 3.75], [-0.45, 8.53, 3.8], [0.89, 10.86, 3.79], [6.28, 1.54, 3.69], [4.95, 3.89, 3.76], [3.56, 6.25, 3.82], [2.25, 8.56, 3.69], [3.59, 10.87, 3.79], [8.96, 1.58, 3.79], [7.6, 3.9, 3.81], [6.25, 6.21, 3.8], [4.91, 8.56, 3.79], [6.29, 10.87, 3.8], [11.62, 1.56, 3.68], [10.29, 3.87, 3.8], [8.92, 6.19, 3.75], [7.61, 8.58, 3.75], [-3.13, 10.1, 5.96], [2.23, 0.8, 5.95], [0.88, 3.12, 6.01], [-0.43, 5.45, 5.94], [-1.78, 7.77, 5.96], [-0.45, 10.1, 5.97], [4.95, 0.8, 5.98], [3.59, 3.1, 6.01], [2.25, 5.46, 6.01], [0.91, 7.78, 5.96], [2.23, 10.1, 5.94], [7.62, 0.81, 5.94], [6.27, 3.11, 5.99], [4.93, 5.43, 5.95], [3.57, 7.78, 5.98], [4.93, 10.09, 5.97], [10.3, 0.79, 5.94], [8.96, 3.14, 5.99], [7.6, 5.45, 5.97], [6.27, 7.78, 5.95], [-5.81, 10.1, 5.97], [12.97, 0.8, 5.95], [11.64, 3.1, 5.98], [10.29, 5.45, 5.96], [-4.48, 7.78, 5.9], [-1.8, 9.35, 8.14], [3.55, 0.04, 8.11], [2.22, 2.34, 8.16], [0.9, 4.69, 8.16], [-0.42, 7.02, 8.12], [0.88, 9.35, 8.13], [6.28, 0.07, 8.14], [4.91, 2.36, 8.28], [3.59, 4.66, 8.16], [2.24, 6.98, 8.26], [3.56, 9.31, 8.14], [8.96, 0.03, 8.12], [7.64, 2.4, 8.2], [6.27, 4.64, 8.15], [4.92, 6.96, 8.1], [6.26, 9.3, 8.15], [4.92, 11.64, 8.12], [10.32, 2.34, 8.15], [8.98, 4.7, 8.18], [7.65, 7.04, 8.13], [-4.48, 9.31, 8.15], [0.87, 0.04, 8.1], [-0.44, 2.37, 8.25], [-1.75, 4.7, 8.1], [-3.17, 7.03, 8.14], [-0.44, 8.62, 10.34], [-1.81, 11.03, 10.26], [3.49, 1.67, 10.59], [-5.76, 11.34, 12.34], [0.82, 6.25, 10.5], [2.14, 8.63, 10.36], [0.89, 10.93, 10.3], [6.38, 1.64, 10.38], [4.95, 3.95, 10.47], [3.46, 6.1, 10.5], [4.83, 8.44, 10.3], [3.55, 10.86, 10.3], [8.99, 1.6, 10.33], [7.67, 3.94, 10.48], [6.34, 6.23, 10.18], [7.57, 8.54, 10.48], [6.19, 10.84, 10.28], [11.61, 1.45, 10.35], [10.47, 3.88, 10.29], [8.99, 6.22, 10.46], [-3.12, 8.53, 10.41], [-4.47, 10.82, 10.21], [0.87, 1.55, 10.46], [-0.29, 3.88, 10.5], [-1.81, 6.31, 10.19], [2.25, 3.89, 10.28]], "top_of_the_easiest_route_A": [[5.54, 6.32, 21.01], [5.15, 9.35, 21.0], [2.75, 7.55, 20.96], [4.5, 7.74, 21.07], [11.21, 1.06, 20.9], [6.91, 1.42, 20.9], [2.03, 9.16, 20.9], [-1.2, 10.26, 21.0], [5.16, 1.6, 20.96], [-4.02, 11.43, 21.01], [-2.27, 11.63, 21.07], [4.49, 4.95, 20.89], [0.19, 5.29, 20.89], [2.04, 1.4, 20.89], [-1.2, 2.49, 20.96], [-1.53, 5.52, 21.01], [9.48, 3.67, 21.0], [-2.23, 3.91, 21.07], [-2.25, 8.87, 20.9], [6.88, 9.14, 20.9], [8.8, 5.27, 20.9], [7.87, 1.4, 22.33], [1.57, 10.0, 22.33], [10.71, 0.25, 22.33], [8.96, 0.0, 22.29], [2.17, 6.68, 22.28], [6.59, 6.1, 22.42], [4.6, 10.22, 22.42], [1.18, 5.32, 22.3], [1.52, 2.25, 22.3], [4.01, 4.08, 22.3], [2.24, 3.88, 22.2], [-4.73, 10.64, 22.42], [-0.17, 10.3, 22.42], [4.7, 2.54, 22.28], [7.78, 9.15, 22.37], [8.34, 6.04, 22.37], [-2.68, 8.09, 22.37], [-4.48, 7.76, 22.28], [9.01, 2.75, 22.42], [-0.16, 2.42, 22.28], [-1.86, 6.54, 22.42], [-5.71, 11.63, 1.37], [-0.47, 2.35, 1.54], [-1.8, 4.59, 1.66], [-3.11, 6.84, 1.65], [-4.36, 9.4, 1.65], [3.65, 0.03, 1.66], [2.27, 2.32, 1.72], [0.87, 4.64, 1.72], [-0.51, 6.89, 1.37], [-1.77, 9.26, 1.48], [-0.43, 11.61, 1.4], [4.92, 2.31, 1.54], [3.58, 4.69, 1.72], [2.26, 6.99, 1.54], [0.9, 9.22, 1.62], [8.96, 0.0, 1.68], [7.53, 2.38, 1.62], [6.22, 4.76, 1.37], [4.87, 7.02, 1.66], [3.6, 9.34, 1.4], [11.73, 0.05, 1.62], [10.27, 2.33, 1.4], [8.9, 4.66, 1.48], [7.47, 7.04, 1.65], [6.3, 9.36, 1.48], [5.52, 5.86, 12.25], [5.71, 10.24, 12.17], [2.35, 7.26, 12.32], [4.05, 6.84, 12.12], [11.16, 1.22, 12.38], [6.72, 1.34, 12.41], [2.16, 8.94, 12.43], [-1.19, 9.97, 12.33], [5.03, 1.43, 12.43], [-4.05, 11.27, 12.33], [-2.26, 11.39, 12.39], [4.87, 4.32, 12.38], [0.12, 5.17, 12.31], [2.07, 1.28, 12.29], [-1.21, 2.56, 12.36], [-1.6, 5.52, 12.32], [9.29, 3.58, 12.31], [11.05, 3.92, 12.38], [-2.31, 8.68, 12.35], [6.9, 9.03, 12.46], [8.58, 5.17, 12.24], [7.82, 1.33, 13.69], [1.55, 9.94, 13.67], [10.63, 0.27, 13.68], [8.91, -0.06, 13.61], [2.02, 6.58, 13.86], [6.43, 6.23, 13.72], [4.86, 10.4, 13.72], [1.12, 5.12, 13.75], [1.54, 2.18, 13.68], [3.98, 3.85, 13.73], [2.23, 3.78, 13.61], [-4.52, 10.48, 13.8], [-0.2, 10.05, 13.75], [4.5, 2.22, 13.88], [7.94, 9.04, 13.8], [8.17, 6.06, 13.68], [-2.79, 7.84, 13.75], [-4.51, 7.62, 13.72], [8.84, 2.76, 13.76], [-0.2, 2.45, 13.77], [-2.04, 6.28, 13.81], [5.47, 6.25, 15.15], [5.22, 9.4, 15.16], [2.66, 7.52, 15.16], [4.45, 7.75, 15.0], [11.14, 1.03, 15.18], [6.9, 1.34, 15.2], [2.02, 9.14, 15.18], [-1.21, 10.1, 15.19], [5.15, 1.47, 15.26], [-4.01, 11.36, 15.21], [4.46, -0.13, 15.22], [4.46, 4.82, 15.15], [0.16, 5.16, 15.22], [1.96, 1.32, 15.17], [-1.23, 2.42, 15.19], [-1.57, 5.41, 15.22], [9.39, 3.62, 15.18], [11.14, 3.81, 15.16], [-2.26, 8.7, 15.18], [6.94, 9.12, 15.23], [8.67, 5.22, 15.15], [7.9, 1.37, 16.62], [1.52, 9.99, 16.6], [10.68, 0.17, 16.61], [8.94, -0.04, 16.6], [2.22, 6.68, 16.62], [6.46, 6.28, 16.6], [4.71, 10.2, 16.61], [1.18, 5.24, 16.62], [1.5, 2.21, 16.6], [3.97, 4.0, 16.61], [2.22, 3.82, 16.59], [-4.51, 10.55, 16.67], [-0.23, 10.13, 16.63], [4.69, 2.4, 16.65], [7.91, 9.12, 16.66], [8.22, 6.1, 16.59], [-2.76, 7.89, 16.63], [-4.5, 7.7, 16.63], [8.91, 2.81, 16.64], [-0.24, 2.39, 16.62], [-2.03, 6.29, 16.65], [5.51, 6.31, 18.07], [5.17, 9.34, 18.07], [2.72, 7.54, 18.06], [4.47, 7.73, 18.04], [11.2, 1.0, 18.05], [6.93, 1.4, 18.07], [2.0, 9.15, 18.05], [-1.21, 10.18, 18.08], [5.18, 1.57, 18.09], [-4.0, 11.41, 18.1], [4.47, -0.04, 18.11], [4.49, 4.88, 18.04], [0.21, 5.3, 18.06], [1.98, 1.37, 18.05], [-1.22, 2.43, 18.07], [-1.54, 5.46, 18.1], [9.43, 3.66, 18.07], [-2.26, 3.85, 18.09], [-2.24, 8.76, 18.06], [6.92, 9.16, 18.08], [8.69, 5.26, 18.04], [7.92, 1.41, 19.49], [1.52, 10.02, 19.48], [10.7, 0.17, 19.49], [8.95, -0.01, 19.51], [2.24, 6.72, 19.5], [6.5, 6.31, 19.52], [4.69, 10.2, 19.52], [1.2, 5.29, 19.49], [1.52, 2.26, 19.48], [3.99, 4.06, 19.48], [2.24, 3.87, 19.49], [-4.51, 10.58, 19.55], [-0.23, 10.2, 19.52], [4.7, 2.45, 19.5], [7.91, 9.16, 19.51], [8.25, 6.13, 19.49], [-2.74, 7.94, 19.5], [-4.49, 7.74, 19.52], [8.96, 2.83, 19.53], [-0.23, 2.44, 19.49], [-2.02, 6.34, 19.54], [-4.46, 10.9, 3.78], [0.89, 1.56, 3.76], [-0.47, 3.86, 3.83], [-1.78, 6.21, 3.79], [-3.09, 8.54, 3.75], [-1.76, 10.89, 3.8], [3.65, 1.57, 3.8], [2.25, 3.9, 3.87], [0.88, 6.25, 3.75], [-0.45, 8.54, 3.8], [0.89, 10.88, 3.8], [6.29, 1.56, 3.69], [4.96, 3.9, 3.76], [3.57, 6.27, 3.82], [2.26, 8.58, 3.69], [3.6, 10.88, 3.79], [8.96, 1.59, 3.78], [7.61, 3.91, 3.81], [6.26, 6.22, 3.79], [4.92, 8.57, 3.78], [6.3, 10.89, 3.79], [11.62, 1.58, 3.68], [10.3, 3.88, 3.8], [8.94, 6.21, 3.75], [7.63, 8.59, 3.74], [-3.11, 10.12, 5.96], [2.26, 0.83, 5.93], [0.89, 3.14, 6.0], [-0.41, 5.47, 5.95], [-1.77, 7.79, 5.97], [-0.44, 10.12, 5.99], [4.97, 0.83, 5.97], [3.6, 3.12, 6.0], [2.26, 5.48, 5.99], [0.91, 7.81, 5.96], [2.24, 10.12, 5.96], [7.63, 0.83, 5.94], [6.29, 3.14, 6.0], [4.93, 5.46, 5.96], [3.58, 7.82, 5.96], [4.95, 10.12, 5.95], [10.31, 0.82, 5.92], [8.97, 3.16, 5.99], [7.62, 5.47, 5.97], [6.29, 7.8, 5.94], [-5.8, 10.13, 5.96], [12.99, 0.83, 5.93], [11.66, 3.12, 5.99], [10.31, 5.47, 5.97], [-4.46, 7.8, 5.88], [-1.8, 9.37, 8.18], [3.58, 0.07, 8.09], [2.26, 2.38, 8.16], [0.93, 4.72, 8.16], [-0.4, 7.04, 8.13], [0.88, 9.38, 8.18], [6.29, 0.09, 8.15], [4.94, 2.37, 8.25], [3.61, 4.71, 8.16], [2.22, 7.06, 8.18], [3.59, 9.37, 8.15], [8.97, 0.08, 8.11], [7.66, 2.42, 8.23], [6.29, 4.69, 8.15], [4.95, 7.04, 8.08], [6.29, 9.34, 8.13], [4.93, 11.69, 8.07], [10.34, 2.38, 8.14], [9.0, 4.73, 8.18], [7.67, 7.06, 8.12], [-4.45, 9.3, 8.14], [0.92, 0.08, 8.08], [-0.4, 2.38, 8.26], [-1.72, 4.73, 8.1], [-3.15, 7.04, 8.16], [-0.43, 8.65, 10.39], [-1.82, 11.04, 10.31], [3.59, 1.73, 10.54], [2.3, 3.98, 10.29], [0.91, 6.28, 10.67], [2.2, 8.74, 10.36], [0.92, 10.99, 10.3], [6.4, 1.66, 10.39], [4.94, 3.97, 10.4], [3.63, 6.3, 10.22], [4.92, 8.61, 10.35], [3.59, 10.94, 10.26], [9.02, 1.67, 10.39], [7.68, 4.0, 10.48], [6.34, 6.29, 10.19], [7.6, 8.61, 10.52], [6.3, 10.98, 10.18], [11.67, 1.52, 10.33], [10.5, 3.92, 10.27], [9.01, 6.26, 10.46], [-3.12, 8.58, 10.48], [-4.5, 10.85, 10.16], [0.98, 1.54, 10.5], [-0.25, 3.89, 10.53], [-1.76, 6.33, 10.21], [4.97, 8.24, 12.92]]}, "run_times": ["search for forms and paths on the learned potential PET-MAD, 27 runs (107 to 294 atoms): 2 to 1,734 s each on 8 vCPUs (AMD EPYC, AMD EPYC 9755, Intel Xeon).", "search for forms and paths on the learned potential PET-MAD, 4 runs (292 to 294 atoms): 41 to 12,012 s each on 16 vCPUs (AMD EPYC, AMD EPYC 9755, Intel Xeon).", "force constants on the learned potential PET-MAD, from which DFT's optimiser starts, 24 runs (292 to 294 atoms): 135 to 673 s each on 8 vCPUs (AMD EPYC, AMD EPYC 9755, Intel Xeon).", "r²SCAN relaxations of forms, paths and saddles in the DFT code, 30 runs (292 to 294 atoms): 15 to 167 s each on one H100.", "r²SCAN single point, with a search for lower electronic states, in the DFT code, 16 runs (108 to 294 atoms): 38 to 158 s each on one H100.", "PBEsol stresses of the perfect crystal, for its lattice, in the DFT code (1 atoms): 6 s on 16 vCPUs (AMD EPYC).", "PBEsol single point, with a search for lower electronic states, in the DFT code, 12 runs (107 to 294 atoms): 23 to 55 s each on one H100.", "RPBE stresses of the perfect crystal, for its lattice, in the DFT code (1 atoms): 5 s on 16 vCPUs (AMD EPYC).", "RPBE single point, with a search for lower electronic states, in the DFT code, 12 runs (107 to 294 atoms): 24 to 66 s each on one H100.", "r²SCAN single point, with a search for lower electronic states, in the DFT code (293 atoms): 112 s on one H200.", "PBEsol single point, with a search for lower electronic states, in the DFT code, 2 runs (108 to 293 atoms): 21 to 47 s each on one H200.", "RPBE single point, with a search for lower electronic states, in the DFT code, 2 runs (108 to 293 atoms): 22 to 56 s each on one H200.", "r²SCAN relaxations of forms, paths and saddles in the DFT code, 6 runs (107 to 108 atoms): 227 to 617 s each on 8 vCPUs (AMD EPYC, Intel Xeon).", "r²SCAN single point, with a search for lower electronic states, in the DFT code, 6 runs (107 atoms): 373 to 785 s each on 16 vCPUs (AMD EPYC, Intel Xeon)."]}